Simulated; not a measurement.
{"formula": "Ba2P3", "space_group": "P2_1/c", "property": "effective masses", "method": {"name": "r²SCAN+rVV10 without spin–orbit coupling or phonons, as the bare bands' conductivity masses, averaged over each edge's carriers at 300 K", "program": "The DFT code and BoltzTraP2 26.3.1", "known_error": "In our tests against HSE06 with spin–orbit coupling, r²SCAN's mean masses were 8% off for the electrons of 12 semiconductors and 13% off for the holes of nine, which were mostly too light."}, "notes": ["A carrier's mass is the harmonic mean over directions.", "The distance to the next band is the least at one k-point, among the states within 0.1 eV of the edge.", "Coordinates of k are in the reciprocal axes of the conventional cell."], "caution": "The crystal's structure or ground state is in some doubt; see the notes after the results.", "values": {"electron_mass_mₑ": 1.7, "electron_masses_by_direction_mₑ": {"along b": 1.3, "at 3° from a": 1.6, "at 3° from the normal to the ab plane": 3.0}, "electron_density_of_states_mass_mₑ": 3.6, "effective_density_of_conduction_states_at_300_K_per_cm3": 1.7e+20, "conduction_bottom_at": "near k = (0.2, 0, −0.5)", "distance_to_the_next_conduction_band_eV": 0.0, "hole_mass_mₑ": 1.5, "hole_masses_by_direction_mₑ": {"at 4° from [10−1]": 1.2, "at 28° from the normal to the bc plane": 1.5, "along b": 2.2}, "hole_density_of_states_mass_mₑ": 1.4, "effective_density_of_valence_states_at_300_K_per_cm3": 4.3e+19, "valence_top_at": "Γ", "distance_to_the_next_valence_band_eV": 0.05}, "structure": {"cell": {"a": 6.425, "b": 12.134, "c": 14.439, "beta": 90.89}, "sites": [["Ba", "4e", 0.0598, 0.0196, 0.2654], ["Ba", "4e", 0.2439, 0.6239, 0.5185], ["Ba", "4e", 0.2553, 0.1258, 0.487], ["Ba", "4e", 0.4373, 0.7295, 0.2736], ["P", "4e", 0.0405, 0.2425, 0.6615], ["P", "4e", 0.1237, 0.2027, 0.8088], ["P", "4e", 0.2285, 0.1373, 0.0794], ["P", "4e", 0.2639, 0.6087, 0.0891], ["P", "4e", 0.3715, 0.0561, 0.8169], ["P", "4e", 0.4568, 0.0094, 0.6727]], "relaxed_in": "r²SCAN+rVV10", "starting_structure": "a guess, made by putting other elements into another crystal's structure, and relaxing or resizing it with learned potentials"}, "ground_state": {"method": "r²SCAN+rVV10", "program": "dft", "energy_above_hull_meV_per_atom": 34, "magnetic_order": "none"}, "notes_on_the_results": {"notes": ["The remaining notes are on the crystal's structure and ground state.", "At its size, the gap in r²SCAN+rVV10 is typically 20 to 40% too narrow, by our tests, and can be under half the real one."]}, "run_times": {"this_property": ["r²SCAN+rVV10 single point with band energies, 7 runs (40 atoms, 8 k-points): from 12 s (bands at 1 k-point) to 2.8 min (bands at 320 k-points) on 16 vCPUs (AMD EPYC), summing to 9.7 min.", "BoltzTraP2, band interpolation and Boltzmann transport (40 atoms, 14 bands, 486 irreducible k-points): 11 s on 4 vCPUs (AMD EPYC).", "Together these used 2.6 vCPU-hours."]}}